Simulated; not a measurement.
{"material": "Fm-3m PrH₂(110) on I-42m Zr₃GeO₈(101)", "family": "metals on semiconductors and insulators", "design": {"substrate": "Zr3GeO8", "film": "PrH2", "fit": 1}, "method": "One abrupt interface between two stoichiometric slabs in vacuum, at 0 K, with the film strained to the substrate. Indices are on the axes of each space group's standard setting. Each crystal was relaxed beforehand in r²SCAN+rVV10 in VASP. The learned potential PET-MAD ranked its faces and endings, and with D3 chose the arrangement, and but for magnetic metals and some other magnets set the film's thinning and inner displacements and each slab's far face, which DFT holds as they are. r²SCAN+rVV10 in our DFT code (PAW, 480 eV, dipole correction) relaxed up to 6 Å on each side of the interface, and the same atoms of each slab alone, for up to three pairs of endings. The values are those of the pair with the highest work of separation less the cost of its two cuts, which is the potential's less what the bare slabs gain in DFT. Band edges are those of the unstrained bulk crystals in HSE06, plus any spin–orbit shift from r²SCAN in VASP, lined up by the atoms' potentials in each slab's middle, and followed to the interface along any field there.", "check_against_measurements": {"summary": "The barriers were compared with published measurements on 249 pairs, whatever face was measured and with a pair's two barriers related by its measured gap, and were 0.45 eV off for electrons and 0.53 for holes (root mean square), with the largest misses on wide gaps. Their differences between two substrates under one metal beat predicting none, though for electrons only narrowly without the gaps of over 5 eV, but those between two metals on one substrate didn't: they were 0.44 eV off against 0.38, though 70% of those measured at 0.2 eV or more had the right sign. The works were compared with those of 62 pairs, mostly from liquid drops on ceramics or glass and then raised by 28% (the median by which the solid metals' calculated surface energies exceed their liquids' measured surface tensions), and were 0.76 J/m² too high on average, most of all on nitrides, SiC and diamond, and their differences were worse than predicting none (1.04 against 0.54 J/m²). The dipole is unchecked. Where two metals' barriers were calculated to differ by 0.65 eV or more, the measured difference was typically a third of that, so a ranking of metals is the calculation's, and may not hold in real contacts. The 25 electron barriers that were calculated at 0.6 eV or less, with 1.5 eV or more for holes, were 0.5 eV too low on average. About a fifth of the library was added after this comparison: most of its magnets, ordered alloys and semimetals, every crystal of over 24 atoms, and those with Pr, Nd or a noble gas. Eleven electron barriers with those metals, seven of them Cr's, were then 0.77 eV off, or 0.43 without Cr on BN, which was 2.2 eV too low. Three more were stopped unfinished.", "properties": {"electron barrier": {"bar": "missed, with an error in a change of substrate of 0.63 eV, against a bar of 0.40 and 1.31 for predicting no change", "least_change_taken_as_resolved": "0.65 eV"}, "hole barrier": {"bar": "missed, with an error in a change of substrate of 0.80 eV, against a bar of 0.40 and 1.71 for predicting no change", "least_change_taken_as_resolved": "0.8 eV"}}, "failed": {"a barrier's change between two metals on one substrate": "an error of 0.44 eV, against a bar of 0.40 and 0.38 for predicting no change", "work of separation": "an error in a change of 1.04 J/m², against a bar of 0.45 and 0.54 for predicting no change"}}, "known_limit": "Against measurements of liquid metals on crystals with a gap, this method's works of separation did worse than predicting no change. They are those of ideal, clean faces, and can be many times the measured ones, above all on diamond, SiC and nitrides. Our DFT code often warns that a k-mesh, which is shifted off Γ, lacks the crystal's symmetry. For 107 bulk crystals with that warning, the HSE06 gaps were within 0.1 eV of VASP's. Its effect on the slabs is untested.", "warnings": ["The 4f electrons of Pr are held in the core, as for a trivalent atom, by pslibrary's PAW files with an added f projector that was set by agreement with VASP.", "Nothing tests how far the two crystals would react in time, or whether this interface could be grown. Other faces, endings or oxygen contents can give very different values."], "caution": "Some of these results are doubtful; see the notes after them.", "substrate": {"formula": "Zr3GeO8", "space_group": "I-42m", "lattice_lengths_A": [5.009, 5.009, 10.454], "face": "(101)", "cells_in_the_ending": 1, "outer_planes_before_relaxing": "ZrO, O₂ at 0.8 Å, Ge at 1.4 Å, O₂ at 2.0 Å", "on_the_relaxed_bare_face": "each element's outermost atom lies at a depth of 0.0 Å for O, 0.6 Å for Zr and 1.2 Å for Ge", "hse06_gap_eV": 5.72, "r2scan_rvv10_gap_without_spin_orbit_coupling_eV": 4.58, "spin_orbit_coupling_included": true, "bare_ionisation_energy_eV": 7.28, "bare_electron_affinity_eV": 1.57}, "film": {"formula": "PrH2", "space_group": "Fm-3m", "lattice_lengths_A": [5.542, 5.542, 5.542], "face": "(110)", "cells_in_the_ending": 1, "outer_planes_before_relaxing": "PrH₂, PrH₂ at 2.0 Å", "on_the_relaxed_bare_face": "each element's outermost atom lies at a depth of 0.0 Å for H and 0.2 Å for Pr", "note": "The lattice lengths are the unstrained crystal's, and the bare levels the strained film's.", "bare_work_function_eV": 1.93}, "fit": "4 cells of PrH₂(110) on 3 of Zr₃GeO₈(101), with [1-11] along [1-3-1], in 87.1 Å² and 216 atoms; the film is strained by +4.6% and −4.1% in the plane and −1.0% along its normal", "values": {"electron_barrier_eV": 0.97, "hole_barrier_eV": 4.75, "work_of_separation_J_per_m2": 1.97, "shortest_distance_across_A": 2.02, "interface_dipole_eV": -0.6}, "standard_errors": {}, "definitions": {"electron_barrier_eV": "The substrate's conduction edge less the Fermi level.", "hole_barrier_eV": "The Fermi level less the substrate's valence edge.", "work_of_separation_J_per_m2": "The energy to part the interface into two relaxed slabs, with the film still strained.", "shortest_distance_across_A": "The shortest distance between an atom of the substrate and one of the film.", "interface_dipole_eV": "How far joining raises the film's levels against the substrate's, from where a common vacuum level puts them."}, "search": ["the learned potential PET-MAD, with D3's dispersion, relaxed 30 placings of 3 pairs of endings, and has a work of separation of 2.31 J/m² for this one", "Zr₃GeO₈ ends, before relaxing and in one cell of its face, in ZrO, O₂ at 0.8 Å, Ge at 1.4 Å, O₂ at 2.0 Å", "PrH₂ ends, before relaxing and in one cell of its face, in PrH₂, PrH₂ at 2.0 Å", "the potential has no spin, and was given La in place of Pr"], "other_endings": ["in the same DFT with Zr₃GeO₈ ending in O, ZrO at 0.6 Å, ZrO at 1.5 Å, O at 1.8 Å (the cut goes through a plane of O₂, and leaves it partly filled, with O), which ranks 0.30 J/m² behind: electron barrier 1.01 eV, hole barrier 4.71 eV, dipole −1.09 eV and work of separation 1.84 J/m², with a bare ionisation energy of 7.72 eV for Zr₃GeO₈ and H–Zr nearest across (its joined cell's furthest atom, of H, moved 2.34 Å; less sure, for a rearranged joined cell and the start of a reaction or of mixing)", "in the same DFT with Zr₃GeO₈ ending in ZrO, O at 0.3 Å, ZrO at 1.2 Å, O₂ at 1.8 Å, which ranks 0.34 J/m² behind: electron barrier 1.13 eV, hole barrier 4.59 eV, dipole −0.93 eV and work of separation 1.64 J/m², with a bare ionisation energy of 7.44 eV for Zr₃GeO₈ and H–Zr nearest across (its joined cell's furthest atom, of H, moved 2.12 Å; less sure, for a rearranged joined cell)"], "bonding": "shortest distance across 2.02 Å (H–Zr, the film's atom first); contacts within 1.17 times their covalent radii and 0.7 Å of both atoms' shortest: H–Zr 5.7 per nm² at 2.02–2.14 Å, Pr–O 12.6 per nm² at 2.35–3.02 Å", "structure": {"cell_A": [[7.513, 5.796, 0.0], [-7.513, 5.796, 0.0], [0.0, 0.0, 43.2]], "symbols": "O Zr O O Zr O O Ge O O Zr O O Zr O O Zr O O Ge O O Zr O O Zr O O Zr O O Ge O O Zr O O Zr O O Zr O O Ge O O Zr O O Zr O O Zr O O Ge O O Zr O O Zr O O Zr O O Ge O O Zr O O Zr O O Zr O O Ge O O Zr O O Zr O O Zr O O Ge O O Zr O O Zr O O Zr O O Ge O O Zr O O Zr O O Zr O O Ge O O Zr O O Zr O O Zr O O Ge O O Zr O O Zr O O Zr O O Ge O O Zr O Pr H H Pr H H Pr H H Pr H H Pr H H Pr H H Pr H H Pr H H Pr H H Pr H H Pr H H Pr H H Pr H H Pr H H Pr H H Pr H H Pr H H Pr H H Pr H H Pr H H Pr H H Pr H H Pr H H Pr H H", "substrate_atoms": 144, "positions_from_the_learned_potential_A": [[-1.04, 7.32, 7.07], [2.79, 8.81, 7.73], [-4.06, 4.84, 7.4], [1.18, 10.21, 8.4], [-0.04, 6.25, 8.43], [1.57, 7.55, 8.9], [-1.07, 8.64, 9.36], [0.1, 9.93, 9.76], [-3.53, 5.36, 10.31], [-0.98, 6.18, 10.32], [2.49, 7.44, 10.84], [1.12, 9.4, 11.09], [-4.05, 3.16, 11.86], [-4.99, 5.1, 11.99], [0.98, 7.02, 12.14], [-1.44, 6.56, 12.87], [-0.0, 8.54, 13.11], [1.52, 9.82, 13.59], [-3.57, 4.87, 13.68], [2.5, 6.18, 14.24], [1.44, 7.49, 14.8], [-0.99, 8.34, 14.89], [2.5, 9.62, 15.37], [-1.44, 5.8, 15.61], [-4.02, 5.34, 16.33], [-0.0, 7.26, 16.5], [0.99, 9.19, 16.67], [3.57, 8.73, 17.39], [-0.0, 10.7, 17.63], [-0.99, 6.19, 18.1], [1.44, 7.04, 18.2], [2.5, 8.35, 18.75], [1.48, 9.67, 19.37], [-3.45, 4.72, 19.47], [-0.04, 6.0, 19.85], [-1.41, 7.95, 20.1], [1.0, 7.5, 20.86], [-0.01, 9.39, 20.99], [-6.42, 5.52, 21.28], [-3.87, 5.07, 21.95], [2.53, 7.0, 22.06], [-1.0, 8.26, 22.6], [1.35, 9.2, 22.79], [-4.98, 4.66, 23.24], [-0.67, 6.13, 24.09], [1.94, 6.99, 24.01], [0.24, 8.08, 24.28], [-3.96, 3.96, 24.51], [1.46, 1.52, 7.07], [-2.21, 8.81, 7.73], [5.96, 4.84, 7.4], [3.69, 4.41, 8.4], [-5.05, 6.25, 8.43], [-3.44, 7.55, 8.9], [1.43, 2.84, 9.36], [2.61, 4.14, 9.76], [6.49, 5.36, 10.31], [-5.99, 6.18, 10.32], [-2.52, 7.44, 10.84], [3.62, 3.61, 11.09], [-1.54, 8.96, 11.86], [5.02, 5.1, 11.99], [-4.03, 7.02, 12.14], [-6.44, 6.56, 12.87], [2.5, 2.74, 13.11], [4.02, 4.03, 13.59], [-1.07, 10.67, 13.68], [-2.5, 6.18, 14.24], [-3.57, 7.49, 14.8], [1.52, 2.54, 14.89], [-2.5, 9.62, 15.37], [-6.44, 5.8, 15.61], [5.99, 5.34, 16.33], [-5.01, 7.26, 16.5], [3.49, 3.39, 16.67], [-1.44, 8.73, 17.39], [2.5, 4.91, 17.63], [-5.99, 6.19, 18.1], [-3.57, 7.04, 18.2], [-2.5, 8.35, 18.75], [3.97, 3.87, 19.36], [-0.96, 10.54, 19.49], [-5.0, 6.0, 19.84], [1.09, 2.13, 20.12], [-4.01, 7.52, 20.95], [2.52, 3.63, 21.01], [3.62, 5.49, 21.28], [6.24, 5.06, 22.08], [-2.55, 6.99, 22.27], [1.41, 2.59, 22.58], [3.84, 3.44, 22.99], [5.19, 4.53, 23.38], [-5.91, 5.95, 24.03], [-3.48, 6.89, 24.09], [2.4, 2.27, 24.31], [-1.23, 9.69, 24.66], [3.97, 7.32, 7.07], [0.29, 3.01, 7.73], [0.95, 4.84, 7.4], [-1.32, 4.41, 8.4], [4.97, 6.25, 8.43], [-0.93, 1.76, 8.9], [-3.57, 2.84, 9.36], [-2.4, 4.14, 9.76], [1.48, 5.36, 10.31], [4.03, 6.18, 10.32], [-0.01, 1.65, 10.84], [-1.39, 3.61, 11.09], [0.96, 3.16, 11.86], [0.01, 5.1, 11.99], [-1.52, 1.23, 12.14], [3.57, 6.56, 12.87], [-2.5, 2.74, 13.11], [-0.99, 4.03, 13.59], [1.44, 4.87, 13.68], [-0.0, 0.39, 14.24], [-1.07, 1.69, 14.8], [4.02, 8.34, 14.89], [-0.0, 3.82, 15.37], [3.57, 5.8, 15.61], [0.99, 5.34, 16.33], [5.01, 7.26, 16.5], [-1.52, 3.39, 16.67], [1.07, 2.93, 17.39], [-2.5, 4.91, 17.63], [4.02, 6.19, 18.1], [-1.07, 1.24, 18.2], [-0.0, 2.55, 18.75], [-1.02, 3.87, 19.39], [1.55, 4.73, 19.49], [5.0, 6.01, 19.83], [3.59, 7.92, 20.12], [-1.48, 1.71, 20.9], [-2.47, 3.65, 21.02], [-1.45, 5.57, 21.29], [1.19, 5.12, 22.02], [0.01, 1.18, 22.14], [4.07, 8.24, 22.52], [-1.22, 3.61, 22.97], [0.15, 4.69, 23.36], [4.44, 5.98, 24.09], [-0.71, 1.38, 24.12], [-2.48, 2.36, 24.28], [1.14, 4.15, 24.78], [-2.39, 8.46, 35.88], [3.24, 4.08, 36.13], [-0.51, 7.04, 36.13], [-0.52, 5.56, 34.12], [-2.4, 7.04, 34.08], [5.12, 4.08, 34.08], [-2.39, 8.46, 32.09], [-0.52, 9.98, 32.1], [-4.27, 6.94, 32.1], [-0.53, 5.56, 30.15], [-2.38, 7.13, 30.07], [5.12, 4.11, 30.1], [-2.37, 8.6, 28.04], [-0.45, 10.06, 28.01], [-0.54, 6.97, 28.19], [-0.58, 5.38, 26.44], [-2.27, 6.88, 26.51], [5.04, 4.95, 26.88], [1.37, 8.46, 35.88], [-0.51, 9.87, 36.13], [3.24, 7.04, 36.13], [3.24, 5.56, 34.12], [1.36, 7.04, 34.08], [1.36, 9.88, 34.08], [1.37, 8.46, 32.09], [-4.27, 4.18, 32.1], [-0.51, 6.94, 32.1], [3.21, 5.56, 30.09], [1.34, 7.07, 30.08], [1.37, 9.87, 30.11], [1.32, 8.5, 28.11], [-4.28, 4.12, 28.11], [3.15, 6.9, 27.99], [2.95, 5.61, 25.93], [0.81, 7.2, 26.14], [1.07, 9.49, 25.78], [1.37, 2.67, 35.88], [-0.51, 4.08, 36.13], [-4.27, 7.04, 36.13], [-4.27, 5.56, 34.12], [1.36, 1.25, 34.08], [1.36, 4.08, 34.08], [1.37, 2.66, 32.09], [3.24, 4.18, 32.1], [-0.51, 1.14, 32.1], [-4.25, 5.57, 30.1], [1.38, 1.3, 30.07], [1.36, 4.05, 30.12], [1.43, 2.68, 28.1], [3.24, 4.17, 28.08], [-4.2, 7.02, 28.16], [-4.11, 5.55, 26.21], [1.68, 1.44, 26.1], [1.31, 5.07, 27.69], [-2.39, 2.67, 35.88], [-4.27, 4.08, 36.13], [-0.51, 1.25, 36.13], [7.0, 5.56, 34.12], [5.12, 7.04, 34.08], [-2.39, 4.08, 34.08], [-2.39, 2.66, 32.09], [-0.52, 4.18, 32.1], [3.24, 6.94, 32.1], [7.03, 5.58, 30.09], [5.1, 7.01, 30.13], [-2.4, 4.05, 30.12], [-2.44, 2.59, 28.17], [-0.58, 3.96, 28.3], [-0.5, 1.15, 28.0], [7.14, 5.68, 25.91], [4.92, 7.19, 26.11], [-2.05, 3.6, 25.95]], "relaxed_positions_A": [[-1.04, 7.32, 7.07], [2.79, 8.81, 7.73], [-4.06, 4.84, 7.4], [1.18, 10.21, 8.4], [-0.04, 6.25, 8.43], [1.57, 7.55, 8.9], [-1.07, 8.64, 9.36], [0.1, 9.93, 9.76], [-3.53, 5.36, 10.31], [-0.98, 6.18, 10.32], [2.49, 7.44, 10.84], [1.12, 9.4, 11.09], [-4.05, 3.16, 11.86], [-4.99, 5.1, 11.99], [0.98, 7.02, 12.14], [-1.44, 6.56, 12.87], [0.0, 8.54, 13.11], [1.52, 9.82, 13.59], [-3.57, 4.87, 13.68], [2.5, 6.18, 14.24], [1.44, 7.49, 14.8], [-0.99, 8.34, 14.89], [2.5, 9.62, 15.37], [-1.44, 5.8, 15.61], [-4.02, 5.34, 16.33], [0.0, 7.26, 16.5], [0.99, 9.19, 16.67], [3.57, 8.73, 17.39], [0.0, 10.7, 17.63], [-0.99, 6.19, 18.1], [1.44, 7.04, 18.2], [2.5, 8.35, 18.75], [1.45, 9.65, 19.33], [-3.48, 4.73, 19.42], [-0.04, 6.02, 19.9], [-1.37, 7.95, 20.05], [1.02, 7.5, 20.84], [-0.03, 9.39, 20.99], [-6.5, 5.53, 21.23], [-3.95, 5.08, 21.9], [2.51, 7.0, 22.15], [-1.02, 8.24, 22.54], [1.29, 9.23, 22.79], [-5.05, 4.69, 23.23], [-0.8, 6.12, 24.04], [1.79, 6.98, 23.99], [0.11, 8.12, 24.32], [-4.03, 4.01, 24.49], [1.46, 1.52, 7.07], [-2.21, 8.81, 7.73], [5.96, 4.84, 7.4], [3.69, 4.41, 8.4], [-5.05, 6.25, 8.43], [-3.44, 7.55, 8.9], [1.43, 2.84, 9.36], [2.61, 4.14, 9.76], [6.49, 5.36, 10.31], [-5.99, 6.18, 10.32], [-2.52, 7.44, 10.84], [3.62, 3.61, 11.09], [-1.54, 8.96, 11.86], [5.02, 5.1, 11.99], [-4.03, 7.02, 12.14], [-6.44, 6.56, 12.87], [2.5, 2.74, 13.11], [4.02, 4.03, 13.59], [-1.07, 10.67, 13.68], [-2.5, 6.18, 14.24], [-3.57, 7.49, 14.8], [1.52, 2.54, 14.89], [-2.5, 9.62, 15.37], [-6.44, 5.8, 15.61], [5.99, 5.34, 16.33], [-5.01, 7.26, 16.5], [3.49, 3.39, 16.67], [-1.44, 8.73, 17.39], [2.5, 4.91, 17.63], [-5.99, 6.19, 18.1], [-3.57, 7.04, 18.2], [-2.5, 8.35, 18.75], [3.94, 3.84, 19.32], [-0.98, 10.53, 19.42], [-5.01, 6.02, 19.89], [1.14, 2.15, 20.06], [-4.0, 7.52, 20.93], [2.49, 3.63, 21.0], [3.53, 5.51, 21.2], [6.1, 5.06, 21.93], [-2.57, 6.99, 22.31], [1.38, 2.6, 22.57], [3.82, 3.44, 22.9], [5.09, 4.62, 23.33], [-6.02, 6.01, 23.92], [-3.54, 6.89, 24.08], [2.42, 2.34, 24.3], [-1.27, 9.81, 24.51], [3.97, 7.32, 7.07], [0.29, 3.01, 7.73], [0.95, 4.84, 7.4], [-1.32, 4.41, 8.4], [4.97, 6.25, 8.43], [-0.93, 1.76, 8.9], [-3.57, 2.84, 9.36], [-2.4, 4.14, 9.76], [1.48, 5.36, 10.31], [4.03, 6.18, 10.32], [-0.01, 1.65, 10.84], [-1.39, 3.61, 11.09], [0.96, 3.16, 11.86], [0.01, 5.1, 11.99], [-1.52, 1.23, 12.14], [3.57, 6.56, 12.87], [-2.5, 2.74, 13.11], [-0.99, 4.03, 13.59], [1.44, 4.87, 13.68], [0.0, 0.39, 14.24], [-1.07, 1.69, 14.8], [4.02, 8.34, 14.89], [0.0, 3.82, 15.37], [3.57, 5.8, 15.61], [0.99, 5.34, 16.33], [5.01, 7.26, 16.5], [-1.52, 3.39, 16.67], [1.07, 2.93, 17.39], [-2.5, 4.91, 17.63], [4.02, 6.19, 18.1], [-1.07, 1.24, 18.2], [0.0, 2.55, 18.75], [-1.05, 3.86, 19.34], [1.52, 4.73, 19.43], [5.01, 6.02, 19.89], [3.63, 7.94, 20.06], [-1.46, 1.73, 20.9], [-2.5, 3.65, 21.02], [-1.51, 5.57, 21.25], [1.1, 5.11, 21.96], [-0.03, 1.17, 22.23], [4.03, 8.28, 22.49], [-1.25, 3.59, 22.95], [0.09, 4.71, 23.35], [4.19, 6.03, 23.9], [-0.88, 1.26, 24.06], [-2.57, 2.39, 24.3], [1.09, 4.17, 24.74], [-2.45, 8.46, 35.7], [3.18, 4.07, 35.94], [-0.57, 7.04, 35.94], [-0.58, 5.55, 33.93], [-2.46, 7.04, 33.89], [5.06, 4.07, 33.89], [-2.45, 8.45, 31.9], [-0.58, 9.97, 31.91], [-4.33, 6.93, 31.91], [-0.61, 5.55, 30.01], [-2.44, 7.08, 29.97], [5.06, 4.13, 29.96], [-2.47, 8.61, 27.92], [-0.55, 10.02, 27.97], [-0.65, 7.01, 28.13], [-0.64, 5.43, 26.42], [-2.32, 6.89, 26.42], [4.99, 4.88, 26.68], [1.31, 8.46, 35.7], [-0.58, 9.87, 35.94], [3.18, 7.04, 35.94], [3.18, 5.55, 33.93], [1.3, 7.04, 33.89], [1.3, 9.87, 33.89], [1.31, 8.45, 31.9], [-4.33, 4.18, 31.91], [-0.58, 6.93, 31.91], [3.15, 5.55, 30.0], [1.27, 7.06, 29.97], [1.33, 9.86, 29.99], [1.21, 8.52, 28.02], [-4.35, 4.04, 28.02], [3.11, 6.96, 27.95], [2.89, 5.64, 25.95], [0.73, 7.19, 26.12], [0.96, 9.47, 25.74], [1.31, 2.66, 35.7], [-0.58, 4.07, 35.94], [-4.33, 7.04, 35.94], [-4.33, 5.55, 33.93], [1.3, 1.24, 33.89], [1.3, 4.07, 33.89], [1.31, 2.66, 31.9], [3.18, 4.18, 31.91], [-0.58, 1.14, 31.91], [-4.3, 5.56, 29.96], [1.34, 1.26, 29.98], [1.29, 4.07, 30.03], [1.39, 2.67, 28.11], [3.17, 4.19, 28.02], [-4.27, 7.06, 28.11], [-4.15, 5.55, 26.25], [1.69, 1.5, 26.06], [1.21, 5.24, 27.76], [-2.45, 2.66, 35.7], [-4.33, 4.07, 35.94], [-0.57, 1.24, 35.94], [6.94, 5.55, 33.93], [5.05, 7.04, 33.89], [-2.46, 4.07, 33.89], [-2.45, 2.66, 31.9], [-0.58, 4.18, 31.91], [3.18, 6.93, 31.91], [6.99, 5.55, 29.98], [5.05, 6.98, 29.99], [-2.46, 4.05, 30.01], [-2.48, 2.61, 28.1], [-0.63, 3.94, 28.19], [-0.56, 1.2, 27.97], [7.11, 5.66, 25.97], [4.8, 7.21, 26.06], [-2.08, 3.62, 25.91]], "largest_force_eV_per_A": 0.052}, "notes_on_the_results": {"warnings": ["The joined cell has rearranged, moving an atom of H in PrH₂ by 2.1 Å, and another search could end elsewhere."]}, "run_times": ["structure search with the learned potential PET-MAD and D3 (216 atoms): 726 s on 16 vCPUs (AMD EPYC).", "r²SCAN+rVV10 potentials and edges of a bulk crystal in our DFT code (12 atoms): 9 s on 16 vCPUs (Intel Xeon).", "HSE06 band edges of a bulk crystal in our DFT code (12 atoms): 13 s on 16 vCPUs (AMD EPYC).", "r²SCAN+rVV10 relaxation of a slab in our DFT code, 8 runs (72 to 216 atoms): 42 to 1,336 s each on 16 vCPUs (AMD EPYC).", "r²SCAN+rVV10 single point of a slab in our DFT code, 3 runs (216 atoms): 224 to 269 s each on 60 vCPUs (AMD EPYC, Intel Xeon).", "r²SCAN+rVV10 single point of a slab in our DFT code, 4 runs (72 to 144 atoms): 35 to 184 s each on 16 vCPUs (AMD EPYC, Intel Xeon)."]}